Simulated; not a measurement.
{"material": "Im-3m Nb(110) on I4/mmm Bi₂O₂Se(101)", "family": "metals on semiconductors and insulators", "design": {"substrate": "Bi2O2Se", "film": "Nb", "fit": 1}, "method": "One abrupt interface between two stoichiometric slabs in vacuum, at 0 K, with the film strained to the substrate. Indices are on the axes of each space group's standard setting. Each crystal was relaxed beforehand in r²SCAN+rVV10 in VASP. The learned potential PET-MAD ranked its faces and endings, and with D3 chose the arrangement, and but for magnetic metals and some other magnets set the film's thinning and inner displacements and each slab's far face, which DFT holds as they are. r²SCAN+rVV10 in our DFT code (PAW, 480 eV, dipole correction) relaxed up to 6 Å on each side of the interface, and the same atoms of each slab alone, for up to three pairs of endings. The values are those of the pair with the highest work of separation less the cost of its two cuts, which is the potential's less what the bare slabs gain in DFT. Band edges are those of the unstrained bulk crystals in HSE06, plus any spin–orbit shift, lined up by the atoms' potentials in each slab's middle, and followed to the interface along any field there. The spin–orbit shifts of Bi₂O₂Se are HSE06's own, on that build. They're how far the whole zone's edges move, against the mean potential, when the coupling is turned on.", "check_against_measurements": {"summary": "The barriers were compared with published measurements on 249 pairs, whatever face was measured and with a pair's two barriers related by its measured gap, and were 0.45 eV off for electrons and 0.53 for holes (root mean square), with the largest misses on wide gaps. Their differences between two substrates under one metal beat predicting none, though for electrons only narrowly without the gaps of over 5 eV, but those between two metals on one substrate didn't: they were 0.44 eV off against 0.38, though 70% of those measured at 0.2 eV or more had the right sign. The works were compared with those of 62 pairs, mostly from liquid drops on ceramics or glass and then raised by 28% (the median by which the solid metals' calculated surface energies exceed their liquids' measured surface tensions), and were 0.76 J/m² too high on average, most of all on nitrides, SiC and diamond, and their differences were worse than predicting none (1.04 against 0.54 J/m²). The dipole is unchecked. Where two metals' barriers were calculated to differ by 0.65 eV or more, the measured difference was typically a third of that, so a ranking of metals is the calculation's, and may not hold in real contacts. The 25 electron barriers that were calculated at 0.6 eV or less, with 1.5 eV or more for holes, were 0.5 eV too low on average. About a fifth of the library was added after this comparison: most of its magnets, ordered alloys and semimetals, every crystal of over 24 atoms, and those with Pr, Nd or a noble gas. Eleven electron barriers with those metals, seven of them Cr's, were then 0.77 eV off, or 0.43 without Cr on BN, which was 2.2 eV too low. Three more were stopped unfinished.", "properties": {"electron barrier": {"bar": "missed, with an error in a change of substrate of 0.63 eV, against a bar of 0.40 and 1.31 for predicting no change", "least_change_taken_as_resolved": "0.65 eV"}, "hole barrier": {"bar": "missed, with an error in a change of substrate of 0.80 eV, against a bar of 0.40 and 1.71 for predicting no change", "least_change_taken_as_resolved": "0.8 eV"}}, "failed": {"a barrier's change between two metals on one substrate": "an error of 0.44 eV, against a bar of 0.40 and 0.38 for predicting no change", "work of separation": "an error in a change of 1.04 J/m², against a bar of 0.45 and 0.54 for predicting no change"}}, "known_limit": "Against measurements of liquid metals on crystals with a gap, this method's works of separation did worse than predicting no change. They are those of ideal, clean faces, and can be many times the measured ones, above all on diamond, SiC and nitrides. Our DFT code often warns that a k-mesh, which is shifted off Γ, lacks the crystal's symmetry. For 107 bulk crystals with that warning, the HSE06 gaps were within 0.1 eV of VASP's. Its effect on the slabs is untested.", "warnings": ["Nothing tests how far the two crystals would react in time, or whether this interface could be grown. Other faces, endings or oxygen contents can give very different values."], "caution": "Some of these results are doubtful; see the notes after them.", "substrate": {"formula": "Bi2O2Se", "space_group": "I4/mmm", "lattice_lengths_A": [3.884, 3.884, 12.224], "face": "(101)", "cells_in_the_ending": 1, "outer_planes_before_relaxing": "Bi, O at 0.4 Å, Se at 1.3 Å, O at 2.2 Å", "on_the_relaxed_bare_face": "each element's outermost atom lies at a depth of 0.0 Å for Bi, 0.2 Å for O and 1.1 Å for Se", "hse06_gap_eV": 0.86, "r2scan_rvv10_gap_without_spin_orbit_coupling_eV": 0.85, "spin_orbit_coupling_included": true, "bare_ionisation_energy_eV": 4.83, "bare_electron_affinity_eV": 3.97}, "film": {"formula": "Nb", "space_group": "Im-3m", "lattice_lengths_A": [3.294, 3.294, 3.294], "face": "(110)", "cells_in_the_ending": 1, "outer_planes_before_relaxing": "Nb, Nb at 2.3 Å", "note": "The lattice lengths are the unstrained crystal's, and the bare levels the strained film's.", "bare_work_function_eV": 4.68}, "fit": "13 cells of Nb(110) on 4 of Bi₂O₂Se(101), with [1-1-5] along [13-1], in 99.6 Å² and 185 atoms; the film is strained by +1.5% and −1.5% in the plane and +0.2% along its normal", "values": {"electron_barrier_eV": null, "hole_barrier_eV": null, "work_of_separation_J_per_m2": 3.3, "shortest_distance_across_A": 2.05, "interface_dipole_eV": null}, "standard_errors": {"electron_barrier_eV": null, "hole_barrier_eV": null, "interface_dipole_eV": null}, "definitions": {"electron_barrier_eV": "The substrate's conduction edge less the Fermi level.", "hole_barrier_eV": "The Fermi level less the substrate's valence edge.", "work_of_separation_J_per_m2": "The energy to part the interface into two relaxed slabs, with the film still strained.", "shortest_distance_across_A": "The shortest distance between an atom of the substrate and one of the film.", "interface_dipole_eV": "How far joining raises the film's levels against the substrate's, from where a common vacuum level puts them.", "standard_errors": "Rough allowances for tied endings, a field in a slab, charge in r²SCAN's bands or a semimetal's gap on the k-mesh. They aren't statistical, and leave out the method's own error."}, "search": ["the learned potential PET-MAD, with D3's dispersion, relaxed 32 placings, and has a work of separation of 3.27 J/m² for this one", "Bi₂O₂Se ends, before relaxing and in one cell of its face, in Bi, O at 0.4 Å, Se at 1.3 Å, O at 2.2 Å"], "other_endings": [], "bonding": "shortest distance across 2.05 Å (Nb–O, the film's atom first); contacts within 1.17 times their covalent radii and 0.7 Å of both atoms' shortest: Nb–O 12.0 per nm² at 2.05–2.15 Å, Nb–Se 12.0 per nm² at 2.55–2.97 Å, Nb–Bi 4.0 per nm² at 2.90–3.49 Å", "structure": {"cell_A": [[-5.827, 6.413, 0.0], [-9.711, -6.413, 0.0], [0.0, 0.0, 46.08]], "symbols": "Bi O Se O Bi Bi O Se O Bi Bi O Se O Bi Bi O Se O Bi Bi O Se O Bi Bi O Se O Bi Bi O Se O Bi Bi O Se O Bi Bi O Se O Bi Bi O Se O Bi Bi O Se O Bi Bi O Se O Bi Bi O Se O Bi Bi O Se O Bi Bi O Se O Bi Bi O Se O Bi Bi O Se O Bi Bi O Se O Bi Bi O Se O Bi Bi O Se O Bi Bi O Se O Bi Bi O Se O Bi Bi O Se O Bi Bi O Se O Bi Nb Nb Nb Nb Nb Nb Nb Nb Nb Nb Nb Nb Nb Nb Nb Nb Nb Nb Nb Nb Nb Nb Nb Nb Nb Nb Nb Nb Nb Nb Nb Nb Nb Nb Nb Nb Nb Nb Nb Nb Nb Nb Nb Nb Nb Nb Nb Nb Nb Nb Nb Nb Nb Nb Nb Nb Nb Nb Nb Nb Nb Nb Nb Nb Nb", "substrate_atoms": 120, "positions_from_the_learned_potential_A": [[-11.67, 1.36, 6.89], [-9.71, 2.59, 7.06], [-5.82, -0.58, 7.99], [-11.65, 2.23, 8.87], [-9.71, 3.43, 9.07], [-11.65, 0.46, 10.46], [-9.71, 1.75, 10.75], [-5.83, -1.71, 11.67], [-11.65, 1.2, 12.59], [-9.71, 2.41, 12.97], [-3.88, -0.59, 14.06], [-9.71, 0.62, 14.44], [-5.83, -2.88, 15.37], [-11.65, 0.03, 16.29], [-9.71, 1.23, 16.68], [-3.88, -1.76, 17.76], [-5.83, -0.56, 18.15], [-11.65, 2.35, 19.07], [-3.88, -1.15, 20.0], [-9.71, 0.05, 20.38], [-9.71, 3.48, 21.47], [-5.83, -1.74, 21.85], [-11.62, 1.18, 22.8], [-3.92, -2.23, 23.61], [-5.89, -1.13, 24.04], [-9.82, 2.35, 24.93], [-5.67, -2.76, 25.54], [-9.7, 2.45, 27.97], [-7.57, 4.56, 28.36], [-3.75, -1.1, 27.38], [-7.78, 1.36, 6.89], [-5.83, 2.59, 7.06], [-1.94, -0.58, 7.99], [-7.77, 2.23, 8.87], [-5.83, 3.43, 9.07], [-7.77, 0.46, 10.46], [-5.83, 1.75, 10.75], [-7.77, 4.71, 11.67], [-7.77, 1.2, 12.59], [-5.83, 2.41, 12.97], [-5.83, 5.83, 14.06], [-5.83, 0.62, 14.44], [-7.77, 3.53, 15.37], [-7.77, 0.03, 16.29], [-5.83, 1.23, 16.68], [-5.83, 4.65, 17.76], [-1.94, -0.56, 18.15], [-7.77, 2.35, 19.07], [-5.83, 5.27, 20.0], [-5.83, 0.05, 20.38], [-5.83, 3.48, 21.47], [-7.77, 4.68, 21.85], [-7.72, 1.24, 22.81], [-5.8, 4.19, 23.7], [-1.97, -1.12, 24.03], [-5.89, 2.43, 25.06], [-7.85, 3.44, 25.28], [-4.78, 1.55, 28.16], [-12.3, -2.23, 28.78], [-5.52, 4.45, 27.47], [-3.9, 1.36, 6.89], [-11.66, -3.82, 7.06], [-13.59, -0.58, 7.99], [-3.89, 2.23, 8.87], [-11.66, -2.99, 9.07], [-3.89, 0.46, 10.46], [-1.94, 1.75, 10.75], [-13.6, -1.71, 11.67], [-3.88, 1.2, 12.59], [-11.65, -4.01, 12.97], [-11.65, -0.59, 14.06], [-1.94, 0.62, 14.44], [-3.88, 3.53, 15.37], [-3.88, 0.03, 16.29], [-1.94, 1.23, 16.68], [-11.65, -1.76, 17.76], [-13.6, -0.56, 18.15], [-3.88, 2.35, 19.07], [-11.65, -1.15, 20.0], [-1.94, 0.05, 20.38], [-11.65, -2.94, 21.47], [-13.6, -1.74, 21.85], [-3.88, 1.25, 22.87], [-11.63, -2.25, 23.63], [-13.57, -1.05, 24.01], [-11.61, -3.9, 25.14], [-3.74, 3.63, 25.51], [-1.45, 1.14, 28.06], [-9.28, -2.75, 28.74], [-10.72, -0.26, 27.23], [-9.73, -5.06, 6.89], [-7.77, -3.82, 7.06], [-9.71, -0.58, 7.99], [-9.71, -4.18, 8.87], [-7.77, -2.99, 9.07], [-9.71, -5.95, 10.46], [-7.77, -4.66, 10.75], [-9.71, -1.71, 11.67], [-9.71, -5.21, 12.59], [-7.77, -4.01, 12.97], [-7.77, -0.59, 14.06], [-13.6, 0.62, 14.44], [-9.71, -2.88, 15.37], [-9.71, -6.38, 16.29], [-13.6, 1.23, 16.68], [-7.77, -1.76, 17.76], [-9.71, -0.56, 18.15], [-9.71, -4.06, 19.07], [-7.77, -1.15, 20.0], [-13.6, 0.05, 20.38], [-7.77, -2.94, 21.47], [-9.71, -1.74, 21.85], [-9.76, -5.26, 22.84], [-7.78, -2.23, 23.77], [-9.66, -1.11, 24.0], [-7.72, -3.01, 26.48], [-9.99, -2.57, 25.7], [-13.66, 0.66, 27.84], [-6.56, -3.15, 28.7], [-7.59, -0.06, 27.18], [-7.91, -2.06, 39.19], [-7.17, -3.54, 36.96], [-7.92, -2.06, 34.61], [-7.15, -3.57, 32.22], [-7.74, -2.05, 29.93], [-9.26, -4.52, 39.19], [-14.34, 0.41, 36.96], [-9.26, -4.52, 34.61], [-14.31, 0.45, 32.23], [-9.3, -4.51, 29.83], [-3.73, -0.08, 39.19], [-2.98, -1.56, 36.96], [-3.73, -0.08, 34.61], [-2.99, -1.58, 32.3], [-3.74, 0.0, 30.03], [-5.07, -2.55, 39.19], [-10.15, 2.38, 36.96], [-5.08, -2.55, 34.61], [-10.16, 2.35, 32.23], [-4.94, -2.48, 29.87], [-12.25, 1.4, 39.19], [-11.5, -0.08, 36.96], [-12.25, 1.4, 34.61], [-11.49, -0.08, 32.21], [-12.16, 1.47, 29.81], [-13.59, -1.07, 39.19], [-12.84, -2.55, 36.96], [-13.59, -1.07, 34.61], [-12.84, -2.5, 32.32], [-13.63, -1.09, 29.89], [-0.89, -0.58, 39.19], [-5.97, 4.36, 36.96], [-0.89, -0.58, 34.61], [-6.01, 4.43, 32.36], [-0.99, -0.6, 29.96], [-8.06, 3.37, 39.19], [-7.32, 1.89, 36.96], [-8.07, 3.37, 34.61], [-7.35, 1.86, 32.34], [-8.04, 3.33, 29.95], [-9.41, 0.9, 39.19], [-8.66, -0.58, 36.96], [-9.41, 0.9, 34.61], [-8.67, -0.61, 32.29], [-9.3, 0.78, 29.9], [-10.75, -1.56, 39.19], [-10.01, -3.04, 36.96], [-10.75, -1.56, 34.61], [-9.99, -3.05, 32.25], [-10.63, -1.64, 29.84], [-5.22, 2.88, 39.19], [-4.48, 1.4, 36.96], [-5.23, 2.88, 34.61], [-4.48, 1.4, 32.35], [-5.35, 2.93, 30.22], [-6.57, 0.41, 39.19], [-5.82, -1.07, 36.96], [-6.57, 0.41, 34.61], [-5.83, -1.09, 32.3], [-6.52, 0.42, 29.98], [-2.39, 2.38, 39.19], [-1.64, 0.9, 36.96], [-2.39, 2.38, 34.61], [-1.61, 0.94, 32.27], [-2.54, 2.51, 29.96]], "relaxed_positions_A": [[-11.67, 1.36, 6.89], [-9.71, 2.59, 7.06], [-5.82, -0.58, 7.99], [-11.65, 2.23, 8.87], [-9.71, 3.43, 9.07], [-11.65, 0.46, 10.46], [-9.71, 1.75, 10.75], [-5.83, -1.71, 11.67], [-11.65, 1.2, 12.59], [-9.71, 2.41, 12.97], [-3.88, -0.59, 14.06], [-9.71, 0.62, 14.44], [-5.83, -2.88, 15.37], [-11.65, 0.03, 16.29], [-9.71, 1.23, 16.68], [-3.88, -1.76, 17.76], [-5.83, -0.56, 18.15], [-11.65, 2.35, 19.07], [-3.88, -1.15, 20.0], [-9.71, 0.05, 20.38], [-9.71, 3.48, 21.47], [-5.83, -1.74, 21.85], [-11.62, 1.18, 22.75], [-3.94, -2.25, 23.61], [-5.93, -1.13, 24.02], [-9.82, 2.38, 24.97], [-5.65, -2.75, 25.63], [-9.49, 2.53, 27.98], [-8.21, 5.1, 28.83], [-4.64, -1.09, 27.26], [-7.78, 1.36, 6.89], [-5.83, 2.59, 7.06], [-1.94, -0.58, 7.99], [-7.77, 2.23, 8.87], [-5.83, 3.43, 9.07], [-7.77, 0.46, 10.46], [-5.83, 1.75, 10.75], [-7.77, 4.71, 11.67], [-7.77, 1.2, 12.59], [-5.83, 2.41, 12.97], [-5.83, 5.83, 14.06], [-5.83, 0.62, 14.44], [-7.77, 3.53, 15.37], [-7.77, 0.03, 16.29], [-5.83, 1.23, 16.68], [-5.83, 4.65, 17.76], [-1.94, -0.56, 18.15], [-7.77, 2.35, 19.07], [-5.83, 5.27, 20.0], [-5.83, 0.05, 20.38], [-5.83, 3.48, 21.47], [-7.77, 4.68, 21.85], [-7.74, 1.22, 22.75], [-5.81, 4.2, 23.71], [-1.98, -1.13, 24.01], [-5.86, 2.48, 25.18], [-7.88, 3.47, 25.25], [-4.3, 1.57, 28.14], [-12.14, -2.33, 28.72], [-5.88, 4.29, 27.65], [-3.9, 1.36, 6.89], [-11.66, -3.82, 7.06], [-13.59, -0.58, 7.99], [-3.89, 2.23, 8.87], [-11.66, -2.99, 9.07], [-3.89, 0.46, 10.46], [-1.94, 1.75, 10.75], [-13.6, -1.71, 11.67], [-3.88, 1.2, 12.59], [-11.65, -4.01, 12.97], [-11.65, -0.59, 14.06], [-1.94, 0.62, 14.44], [-3.88, 3.53, 15.37], [-3.88, 0.03, 16.29], [-1.94, 1.23, 16.68], [-11.65, -1.76, 17.76], [-13.6, -0.56, 18.15], [-3.88, 2.35, 19.07], [-11.65, -1.15, 20.0], [-1.94, 0.05, 20.38], [-11.65, -2.94, 21.47], [-13.6, -1.74, 21.85], [-3.88, 1.22, 22.81], [-11.62, -2.25, 23.62], [-13.57, -1.07, 24.02], [-11.62, -3.89, 25.15], [-3.75, 3.62, 25.44], [-1.02, 1.19, 27.95], [-9.13, -2.76, 28.64], [-10.77, -0.21, 27.28], [-9.73, -5.06, 6.89], [-7.77, -3.82, 7.06], [-9.71, -0.58, 7.99], [-9.71, -4.18, 8.87], [-7.77, -2.99, 9.07], [-9.71, -5.95, 10.46], [-7.77, -4.66, 10.75], [-9.71, -1.71, 11.67], [-9.71, -5.21, 12.59], [-7.77, -4.01, 12.97], [-7.77, -0.59, 14.06], [-13.6, 0.62, 14.44], [-9.71, -2.88, 15.37], [-9.71, -6.38, 16.29], [-13.6, 1.23, 16.68], [-7.77, -1.76, 17.76], [-9.71, -0.56, 18.15], [-9.71, -4.06, 19.07], [-7.77, -1.15, 20.0], [-13.6, 0.05, 20.38], [-7.77, -2.94, 21.47], [-9.71, -1.74, 21.85], [-9.76, -5.24, 22.84], [-7.8, -2.24, 23.73], [-9.66, -1.08, 23.98], [-7.94, -3.01, 26.61], [-10.05, -2.51, 25.73], [-13.46, 0.43, 27.78], [-6.55, -3.23, 28.67], [-7.53, 0.02, 27.1], [-7.8, -2.09, 39.16], [-7.05, -3.57, 36.93], [-7.8, -2.09, 34.58], [-7.02, -3.58, 32.29], [-7.66, -2.07, 29.96], [-9.15, -4.56, 39.16], [-14.23, 0.38, 36.93], [-9.15, -4.56, 34.58], [-14.18, 0.39, 32.24], [-9.14, -4.49, 29.87], [-3.62, -0.12, 39.16], [-2.87, -1.6, 36.93], [-3.62, -0.12, 34.58], [-2.88, -1.6, 32.35], [-3.6, -0.21, 30.05], [-4.96, -2.59, 39.16], [-10.04, 2.35, 36.93], [-4.96, -2.58, 34.58], [-10.04, 2.31, 32.29], [-4.94, -2.61, 29.96], [-12.13, 1.36, 39.16], [-11.39, -0.12, 36.93], [-12.14, 1.36, 34.58], [-11.36, -0.11, 32.22], [-12.11, 1.42, 29.85], [-13.48, -1.11, 39.16], [-12.73, -2.58, 36.93], [-13.48, -1.1, 34.58], [-12.7, -2.56, 32.28], [-13.44, -1.18, 29.88], [-0.78, -0.61, 39.16], [-5.86, 4.32, 36.93], [-0.78, -0.61, 34.58], [-5.85, 4.38, 32.35], [-0.81, -0.53, 29.99], [-7.95, 3.33, 39.16], [-7.2, 1.86, 36.93], [-7.95, 3.34, 34.58], [-7.22, 1.85, 32.31], [-7.95, 3.38, 29.97], [-9.3, 0.87, 39.16], [-8.55, -0.61, 36.93], [-9.3, 0.87, 34.58], [-8.56, -0.61, 32.26], [-9.21, 0.76, 29.86], [-10.64, -1.6, 39.16], [-9.89, -3.08, 36.93], [-10.64, -1.6, 34.58], [-9.85, -3.07, 32.27], [-10.51, -1.67, 29.85], [-5.11, 2.84, 39.16], [-4.37, 1.36, 36.93], [-5.11, 2.84, 34.58], [-4.36, 1.38, 32.34], [-5.24, 2.89, 30.11], [-6.46, 0.37, 39.16], [-5.71, -1.1, 36.93], [-6.46, 0.38, 34.58], [-5.73, -1.1, 32.31], [-6.39, 0.38, 29.89], [-2.27, 2.35, 39.16], [-1.53, 0.87, 36.93], [-2.28, 2.35, 34.58], [-1.49, 0.91, 32.29], [-2.33, 2.39, 29.89]], "largest_force_eV_per_A": 0.079}, "notes_on_the_results": {"warnings": ["The Fermi level has reached r²SCAN's own conduction band, whose carriers hold it back, so the barriers are less sure. The edges are read just behind the relaxed atoms.", "The joined cell has rearranged, moving an atom of Se in Bi₂O₂Se by 4.2 Å, and another search could end elsewhere.", "The crystals have begun to react or mix, and the values include that. These atoms have lost at least half of their shortest bonds to their own crystal, and are bonded to the other: 3 O of Bi₂O₂Se (from Bi to Nb), 2 Bi of Bi₂O₂Se (from O to Nb) and 1 Se of Bi₂O₂Se (from Bi to Nb).", "The comparison with measurements had no search of the whole zone, and took every spin–orbit shift from r²SCAN, so it doesn't test how the edges of Bi₂O₂Se are found here."], "why_null": "Values of electron_barrier_eV, hole_barrier_eV and interface_dipole_eV that aren't known to be sound are left out."}, "run_times": ["structure search with the learned potential PET-MAD and D3 (185 atoms): 603 s on 16 vCPUs (AMD EPYC).", "r²SCAN+rVV10 potentials and edges of a bulk crystal in our DFT code (5 atoms): 5 s on 16 vCPUs (AMD EPYC).", "HSE06 band edges of a bulk crystal in our DFT code (5 atoms): 6 s on 16 vCPUs (AMD EPYC).", "r²SCAN+rVV10 relaxation of a slab in our DFT code, 3 runs (65 to 185 atoms): 14 to 963 s each on 16 vCPUs (AMD EPYC).", "r²SCAN+rVV10 single point of a slab in our DFT code (185 atoms): 381 s on 60 vCPUs (AMD EPYC).", "r²SCAN+rVV10 single point of a slab in our DFT code, 2 runs (65 to 120 atoms): 23 to 234 s each on 16 vCPUs (AMD EPYC).", "HSE06 band edges of Bi₂O₂Se, at listed points and over the zone, in our DFT code (5 atoms): 14 s on 16 vCPUs (AMD EPYC).", "HSE06 band edges of Bi₂O₂Se over the zone, without and with spin–orbit coupling, each started from r²SCAN, in our DFT code (5 atoms): 34 s on 16 vCPUs (Intel Xeon)."]}